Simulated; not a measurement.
{"material": "P6₃/mmc Ru(10-11) on Pmc2₁ ScAlN₂(110) [wurtzite (10-10)]", "family": "metals on semiconductors and insulators", "design": {"substrate": "ScAlN2", "film": "Ru", "fit": 1}, "method": "One abrupt interface between two stoichiometric slabs in vacuum, at 0 K, with the film strained to the substrate. Indices are on the axes of each space group's standard setting. Each crystal was relaxed beforehand in r²SCAN+rVV10 in VASP. The learned potential PET-MAD ranked its faces and endings, and with D3 chose the arrangement, and but for magnetic metals and some other magnets set the film's thinning and inner displacements and each slab's far face, which DFT holds as they are. r²SCAN+rVV10 in our DFT code (PAW, 480 eV, dipole correction) relaxed up to 6 Å on each side of the interface, and the same atoms of each slab alone, for up to three pairs of endings. The values are those of the pair with the highest work of separation less the cost of its two cuts, which is the potential's less what the bare slabs gain in DFT. Band edges are those of the unstrained bulk crystals in HSE06, plus any spin–orbit shift from r²SCAN in VASP, lined up by the atoms' potentials in each slab's middle, and followed to the interface along any field there.", "check_against_measurements": {"summary": "The barriers were compared with published measurements on 249 pairs, whatever face was measured and with a pair's two barriers related by its measured gap, and were 0.45 eV off for electrons and 0.53 for holes (root mean square), with the largest misses on wide gaps. Their differences between two substrates under one metal beat predicting none, though for electrons only narrowly without the gaps of over 5 eV, but those between two metals on one substrate didn't: they were 0.44 eV off against 0.38, though 70% of those measured at 0.2 eV or more had the right sign. The works were compared with those of 62 pairs, mostly from liquid drops on ceramics or glass and then raised by 28% (the median by which the solid metals' calculated surface energies exceed their liquids' measured surface tensions), and were 0.76 J/m² too high on average, most of all on nitrides, SiC and diamond, and their differences were worse than predicting none (1.04 against 0.54 J/m²). The dipole is unchecked. Where two metals' barriers were calculated to differ by 0.65 eV or more, the measured difference was typically a third of that, so a ranking of metals is the calculation's, and may not hold in real contacts. The 25 electron barriers that were calculated at 0.6 eV or less, with 1.5 eV or more for holes, were 0.5 eV too low on average. About a fifth of the library was added after this comparison: most of its magnets, ordered alloys and semimetals, every crystal of over 24 atoms, and those with Pr, Nd or a noble gas. Eleven electron barriers with those metals, seven of them Cr's, were then 0.77 eV off, or 0.43 without Cr on BN, which was 2.2 eV too low. Three more were stopped unfinished.", "properties": {"electron barrier": {"bar": "missed, with an error in a change of substrate of 0.63 eV, against a bar of 0.40 and 1.31 for predicting no change", "least_change_taken_as_resolved": "0.65 eV"}, "hole barrier": {"bar": "missed, with an error in a change of substrate of 0.80 eV, against a bar of 0.40 and 1.71 for predicting no change", "least_change_taken_as_resolved": "0.8 eV"}}, "failed": {"a barrier's change between two metals on one substrate": "an error of 0.44 eV, against a bar of 0.40 and 0.38 for predicting no change", "work of separation": "an error in a change of 1.04 J/m², against a bar of 0.45 and 0.54 for predicting no change"}}, "known_limit": "Against measurements of liquid metals on crystals with a gap, this method's works of separation did worse than predicting no change. They are those of ideal, clean faces, and can be many times the measured ones, above all on diamond, SiC and nitrides.", "warnings": ["ScAlN₂ is a small ordered cell, which stands for a crystal whose mixed atoms are usually disordered. Its gap and band edges may differ from a random one's by a few tenths of an eV.", "Nothing tests how far the two crystals would react in time, or whether this interface could be grown. Other faces, endings or oxygen contents can give very different values."], "substrate": {"formula": "ScAlN2", "space_group": "Pmc2_1", "lattice_lengths_A": [3.322, 5.916, 4.934], "face": "(110)", "cells_in_the_ending": 1, "outer_planes_before_relaxing": "ScAlN₂, ScAlN₂ at 1.0 Å, ScAlN₂ at 3.0 Å", "on_the_relaxed_bare_face": "each element's outermost atom lies at a depth of 0.0 Å for Sc, 0.1 Å for N and 0.5 Å for Al", "hse06_gap_eV": 4.21, "r2scan_rvv10_gap_without_spin_orbit_coupling_eV": 3.37, "spin_orbit_coupling_included": false, "bare_ionisation_energy_eV": 5.17, "bare_electron_affinity_eV": 0.96}, "film": {"formula": "Ru", "space_group": "P6_3/mmc", "lattice_lengths_A": [2.699, 2.699, 4.267], "face": "(10-11)", "cells_in_the_ending": 1, "outer_planes_before_relaxing": "Ru, Ru at 0.3 Å, Ru at 2.1 Å, Ru at 2.4 Å", "note": "The lattice lengths are the unstrained crystal's, and the bare levels the strained film's.", "bare_work_function_eV": 5.0}, "fit": "5 cells of Ru(10-11) on 2 of ScAlN₂(110), with [4-51-3] along [1-11], in 66.9 Å² and 172 atoms; the film is strained by +1.4% and +0.5% in the plane and −0.6% along its normal", "values": {"electron_barrier_eV": 2.16, "hole_barrier_eV": 2.05, "work_of_separation_J_per_m2": 2.92, "shortest_distance_across_A": 2.01, "interface_dipole_eV": 1.88}, "standard_errors": {}, "definitions": {"electron_barrier_eV": "The substrate's conduction edge less the Fermi level.", "hole_barrier_eV": "The Fermi level less the substrate's valence edge.", "work_of_separation_J_per_m2": "The energy to part the interface into two relaxed slabs, with the film still strained.", "shortest_distance_across_A": "The shortest distance between an atom of the substrate and one of the film.", "interface_dipole_eV": "How far joining raises the film's levels against the substrate's, from where a common vacuum level puts them."}, "search": ["the learned potential PET-MAD, with D3's dispersion, relaxed 32 placings, and has a work of separation of 3.13 J/m² for this one", "ScAlN₂ ends, before relaxing and in one cell of its face, in ScAlN₂, ScAlN₂ at 1.0 Å, ScAlN₂ at 3.0 Å", "Ru ends, before relaxing and in one cell of its face, in Ru, Ru at 0.3 Å, Ru at 2.1 Å, Ru at 2.4 Å", "ScAlN₂'s indices are on its ordered cell's axes, and its (110) is the (10-10) face of its parent wurtzite"], "other_endings": [], "bonding": "shortest distance across 2.01 Å (Ru–N, the film's atom first); contacts within 1.17 times their covalent radii and 0.7 Å of both atoms' shortest: Ru–N 9.0 per nm² at 2.01–2.25 Å, Ru–Sc 4.5 per nm² at 2.53–2.87 Å, Ru–Al 6.0 per nm² at 2.57–2.92 Å", "structure": {"cell_A": [[4.934, 6.784, 0.0], [-4.934, 6.784, 0.0], [0.0, 0.0, 44.8]], "symbols": "N Sc Al N N Al Sc N N Sc Al N N Al Sc N N Sc Al N N Al Sc N N Sc Al N N Al Sc N N Sc Al N N Al Sc N N Sc Al N N Al Sc N N Sc Al N N Al Sc N N Sc Al N N Al Sc N N Sc Al N N Al Sc N N Sc Al N N Al Sc N N Sc Al N N Al Sc N N Sc Al N N Al Sc N N Sc Al N N Al Sc N N Sc Al N N Al Sc N Ru Ru Ru Ru Ru Ru Ru Ru Ru Ru Ru Ru Ru Ru Ru Ru Ru Ru Ru Ru Ru Ru Ru Ru Ru Ru Ru Ru Ru Ru Ru Ru Ru Ru Ru Ru Ru Ru Ru Ru Ru Ru Ru Ru Ru Ru Ru Ru Ru Ru Ru Ru Ru Ru Ru Ru Ru Ru Ru Ru", "substrate_atoms": 112, "positions_from_the_learned_potential_A": [[-0.44, 11.51, 7.21], [2.52, 4.68, 7.05], [-2.27, 8.01, 7.53], [-0.53, 7.91, 7.17], [1.93, 6.41, 7.99], [0.04, 6.36, 8.02], [-0.01, 9.66, 8.04], [-2.77, 9.68, 8.15], [4.61, 6.38, 9.98], [2.46, 6.29, 10.01], [-2.37, 9.66, 10.06], [-0.5, 9.54, 10.07], [-2.96, 8.08, 10.88], [0.08, 1.21, 10.94], [-0.01, 11.3, 10.99], [2.16, 4.48, 11.03], [-0.31, 8.01, 12.85], [-2.47, 7.97, 12.87], [2.56, 4.5, 12.92], [-0.5, 11.18, 12.98], [1.97, 2.95, 13.79], [0.09, 2.85, 13.84], [-0.0, 12.94, 13.89], [2.16, 6.12, 13.91], [-0.31, 9.64, 15.75], [-2.47, 9.59, 15.77], [2.56, 6.12, 15.81], [-0.5, 12.8, 15.87], [1.97, 4.58, 16.68], [0.09, 4.47, 16.74], [-0.0, 7.78, 16.79], [-2.77, 7.74, 16.81], [-0.31, 11.26, 18.64], [2.46, 4.44, 18.67], [-2.38, 7.75, 18.71], [-0.5, 7.64, 18.77], [1.97, 6.2, 19.58], [0.09, 6.1, 19.64], [-0.0, 9.41, 19.68], [-2.77, 9.37, 19.7], [-0.31, 12.92, 21.54], [2.46, 6.09, 21.56], [-2.38, 9.38, 21.6], [-0.51, 9.29, 21.66], [-2.97, 7.87, 22.53], [0.08, 0.97, 22.52], [0.01, 11.07, 22.52], [2.13, 4.22, 22.6], [-0.34, 7.76, 24.38], [-2.5, 7.78, 24.53], [2.54, 4.25, 24.45], [-0.54, 10.95, 24.5], [1.9, 2.84, 25.61], [-0.0, 2.62, 25.42], [-0.04, 12.73, 25.42], [2.08, 5.8, 25.56], [-0.44, 4.73, 7.21], [-2.42, 4.68, 7.05], [2.67, 8.01, 7.53], [-0.53, 1.12, 7.17], [-3.0, 6.41, 7.99], [0.04, 13.14, 8.02], [-0.01, 2.88, 8.04], [2.16, 9.68, 8.15], [-0.33, 6.38, 9.98], [-2.48, 6.29, 10.01], [2.57, 9.66, 10.06], [-0.5, 2.75, 10.07], [1.97, 8.08, 10.88], [0.08, 7.99, 10.94], [-0.01, 4.52, 10.99], [-2.78, 4.48, 11.03], [-0.31, 1.23, 12.85], [2.46, 7.97, 12.87], [-2.38, 4.5, 12.92], [-0.5, 4.39, 12.98], [1.97, 9.74, 13.79], [0.09, 9.63, 13.84], [-0.0, 6.16, 13.89], [-2.77, 6.12, 13.91], [-0.31, 2.85, 15.75], [2.46, 9.59, 15.77], [-2.38, 6.12, 15.81], [-0.5, 6.02, 15.87], [-2.96, 4.58, 16.68], [0.09, 11.26, 16.74], [-0.0, 1.0, 16.79], [2.16, 7.74, 16.81], [-0.31, 4.48, 18.64], [-2.47, 4.44, 18.67], [2.56, 7.75, 18.71], [-0.5, 0.86, 18.77], [-2.96, 6.2, 19.58], [0.09, 12.88, 19.64], [-0.0, 2.63, 19.68], [2.16, 9.37, 19.7], [-0.3, 6.13, 21.53], [-2.47, 6.11, 21.56], [2.56, 9.37, 21.59], [-0.5, 2.51, 21.66], [1.98, 7.84, 22.53], [0.09, 7.74, 22.51], [-0.02, 4.28, 22.54], [-2.76, 4.22, 22.53], [-0.32, 1.02, 24.41], [2.45, 7.74, 24.54], [-2.38, 4.26, 24.39], [-0.5, 4.16, 24.53], [1.92, 9.56, 25.3], [0.05, 9.37, 25.3], [-0.13, 5.95, 25.49], [-2.81, 5.86, 25.26], [3.66, 5.67, 37.75], [1.42, 7.03, 37.46], [-0.16, 5.67, 35.81], [2.5, 5.67, 35.5], [1.0, 7.03, 33.77], [3.66, 7.03, 33.43], [2.13, 5.67, 31.75], [-0.13, 7.03, 31.41], [3.27, 7.03, 29.76], [1.0, 5.66, 29.36], [-0.6, 7.08, 27.81], [2.13, 6.95, 27.4], [3.66, 8.39, 37.75], [1.42, 9.74, 37.46], [-0.16, 8.39, 35.81], [2.5, 8.39, 35.5], [1.0, 9.75, 33.77], [-1.27, 2.96, 33.43], [2.13, 8.4, 31.76], [-0.14, 9.76, 31.42], [-1.63, 2.95, 29.7], [1.06, 8.4, 29.35], [-0.55, 9.76, 27.77], [2.07, 9.7, 27.3], [-1.28, 4.32, 37.75], [-3.51, 5.67, 37.46], [-0.16, 11.1, 35.81], [-2.43, 4.32, 35.5], [-3.93, 5.68, 33.77], [-1.27, 5.68, 33.43], [-2.8, 4.31, 31.76], [-0.14, 12.44, 31.42], [-1.63, 5.67, 29.7], [1.08, 11.09, 29.35], [-0.55, 12.44, 27.89], [-2.82, 5.72, 27.33], [-1.28, 7.03, 37.75], [-3.51, 8.39, 37.46], [-0.16, 0.25, 35.81], [-2.43, 7.03, 35.5], [1.0, 1.6, 33.77], [-1.27, 8.39, 33.43], [-2.8, 7.03, 31.75], [-0.13, 1.61, 31.42], [-1.64, 8.42, 29.74], [-3.88, 7.05, 29.35], [-0.61, 1.58, 27.74], [-2.81, 8.46, 27.39], [-1.28, 9.74, 37.75], [1.42, 4.32, 37.46], [-0.16, 2.96, 35.81], [-2.43, 9.74, 35.5], [1.0, 4.32, 33.77], [-1.27, 11.1, 33.43], [2.13, 2.96, 31.75], [-0.13, 4.31, 31.41], [-1.7, 11.09, 29.71], [1.0, 2.96, 29.36], [-0.62, 4.28, 27.72], [2.11, 4.33, 27.17]], "relaxed_positions_A": [[-0.44, 11.51, 7.21], [2.52, 4.68, 7.05], [-2.27, 8.01, 7.53], [-0.53, 7.91, 7.17], [1.93, 6.41, 7.99], [0.04, 6.36, 8.02], [-0.01, 9.66, 8.04], [-2.77, 9.68, 8.15], [4.61, 6.38, 9.98], [2.46, 6.29, 10.01], [-2.37, 9.66, 10.06], [-0.5, 9.54, 10.07], [-2.96, 8.08, 10.88], [0.08, 1.21, 10.94], [-0.01, 11.3, 10.99], [2.16, 4.48, 11.03], [-0.31, 8.01, 12.85], [-2.47, 7.97, 12.87], [2.56, 4.5, 12.92], [-0.5, 11.18, 12.98], [1.97, 2.95, 13.79], [0.09, 2.85, 13.84], [-0.0, 12.94, 13.89], [2.16, 6.12, 13.91], [-0.31, 9.64, 15.75], [-2.47, 9.59, 15.77], [2.56, 6.12, 15.81], [-0.5, 12.8, 15.87], [1.97, 4.58, 16.68], [0.09, 4.47, 16.74], [-0.0, 7.78, 16.79], [-2.77, 7.74, 16.81], [-0.31, 11.26, 18.64], [2.46, 4.44, 18.67], [-2.38, 7.75, 18.71], [-0.5, 7.64, 18.77], [1.97, 6.2, 19.58], [0.09, 6.1, 19.64], [-0.0, 9.41, 19.68], [-2.77, 9.37, 19.7], [-0.32, 12.91, 21.53], [2.45, 6.08, 21.57], [-2.38, 9.38, 21.61], [-0.5, 9.29, 21.65], [-2.96, 7.86, 22.53], [0.09, 0.96, 22.52], [0.01, 11.06, 22.54], [2.12, 4.21, 22.6], [-0.34, 7.75, 24.37], [-2.52, 7.77, 24.55], [2.53, 4.23, 24.47], [-0.55, 10.93, 24.49], [1.91, 2.81, 25.64], [0.0, 2.59, 25.43], [-0.07, 12.73, 25.42], [2.11, 5.81, 25.53], [-0.44, 4.73, 7.21], [-2.42, 4.68, 7.05], [2.67, 8.01, 7.53], [-0.53, 1.12, 7.17], [-3.0, 6.41, 7.99], [0.04, 13.14, 8.02], [-0.01, 2.88, 8.04], [2.16, 9.68, 8.15], [-0.33, 6.38, 9.98], [-2.48, 6.29, 10.01], [2.57, 9.66, 10.06], [-0.5, 2.75, 10.07], [1.97, 8.08, 10.88], [0.08, 7.99, 10.94], [-0.01, 4.52, 10.99], [-2.78, 4.48, 11.03], [-0.31, 1.23, 12.85], [2.46, 7.97, 12.87], [-2.38, 4.5, 12.92], [-0.5, 4.39, 12.98], [1.97, 9.74, 13.79], [0.09, 9.63, 13.84], [-0.0, 6.16, 13.89], [-2.77, 6.12, 13.91], [-0.31, 2.85, 15.75], [2.46, 9.59, 15.77], [-2.38, 6.12, 15.81], [-0.5, 6.02, 15.87], [-2.96, 4.58, 16.68], [0.09, 11.26, 16.74], [-0.0, 1.0, 16.79], [2.16, 7.74, 16.81], [-0.31, 4.48, 18.64], [-2.47, 4.44, 18.67], [2.56, 7.75, 18.71], [-0.5, 0.86, 18.77], [-2.96, 6.2, 19.58], [0.09, 12.88, 19.64], [-0.0, 2.63, 19.68], [2.16, 9.37, 19.7], [-0.31, 6.12, 21.53], [-2.47, 6.1, 21.57], [2.56, 9.37, 21.59], [-0.49, 2.5, 21.65], [1.98, 7.84, 22.51], [0.09, 7.74, 22.51], [-0.03, 4.27, 22.56], [-2.76, 4.22, 22.54], [-0.33, 1.01, 24.38], [2.44, 7.74, 24.54], [-2.37, 4.26, 24.41], [-0.5, 4.16, 24.54], [1.92, 9.56, 25.32], [0.04, 9.37, 25.33], [-0.08, 5.97, 25.48], [-2.85, 5.85, 25.27], [3.64, 5.67, 37.78], [1.41, 7.02, 37.49], [-0.17, 5.67, 35.84], [2.49, 5.67, 35.53], [0.98, 7.02, 33.79], [3.64, 7.02, 33.46], [2.12, 5.67, 31.78], [-0.15, 7.02, 31.42], [3.26, 7.02, 29.77], [0.99, 5.66, 29.38], [-0.56, 7.06, 27.81], [2.16, 6.96, 27.43], [3.64, 8.38, 37.78], [1.41, 9.74, 37.49], [-0.17, 8.38, 35.84], [2.49, 8.38, 35.53], [0.98, 9.74, 33.79], [-1.29, 2.95, 33.46], [2.12, 8.39, 31.78], [-0.15, 9.75, 31.44], [-1.64, 2.95, 29.74], [1.05, 8.38, 29.38], [-0.52, 9.76, 27.81], [2.09, 9.66, 27.32], [-1.29, 4.31, 37.78], [-3.53, 5.67, 37.49], [-0.17, 11.09, 35.84], [-2.45, 4.31, 35.53], [-3.95, 5.67, 33.79], [-1.29, 5.67, 33.46], [-2.82, 4.31, 31.78], [-0.14, 12.44, 31.44], [-1.64, 5.66, 29.73], [1.07, 11.09, 29.37], [-0.52, 12.43, 27.89], [-2.8, 5.74, 27.34], [-1.29, 7.02, 37.78], [-3.53, 8.38, 37.49], [-0.17, 0.24, 35.84], [-2.45, 7.02, 35.53], [0.98, 1.6, 33.79], [-1.29, 8.38, 33.46], [-2.82, 7.02, 31.78], [-0.15, 1.6, 31.43], [-1.66, 8.4, 29.76], [-3.89, 7.04, 29.38], [-0.57, 1.59, 27.76], [-2.79, 8.43, 27.43], [-1.29, 9.74, 37.78], [1.41, 4.31, 37.49], [-0.17, 2.95, 35.84], [-2.45, 9.74, 35.53], [0.98, 4.31, 33.79], [-1.29, 11.09, 33.46], [2.12, 2.95, 31.78], [-0.14, 4.31, 31.43], [-1.7, 11.09, 29.74], [0.98, 2.95, 29.38], [-0.61, 4.28, 27.73], [2.12, 4.33, 27.23]], "largest_force_eV_per_A": 0.079}, "run_times": ["structure search with the learned potential PET-MAD and D3 (172 atoms): 351 s on 16 vCPUs (AMD EPYC).", "r²SCAN+rVV10 potentials and edges of a bulk crystal in our DFT code (8 atoms): 4 s on 16 vCPUs (AMD EPYC).", "HSE06 band edges of a bulk crystal in our DFT code (8 atoms): 5 s on 16 vCPUs (AMD EPYC).", "r²SCAN+rVV10 relaxation of a slab in our DFT code, 3 runs (60 to 172 atoms): 38 to 492 s each on 16 vCPUs (AMD EPYC, Intel Xeon).", "r²SCAN+rVV10 single point of a slab in our DFT code, 3 runs (60 to 172 atoms): 62 to 472 s each on 16 vCPUs (AMD EPYC)."]}